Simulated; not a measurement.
{"formula": "LaNi2Al10", "space_group": "Cmcm", "property": "orbital make-up of the electronic states", "method": {"name": "r²SCAN, with Löwdin's projections of the states", "program": "our DFT code", "known_error": "In our tests on 61 crystals, our DFT code and VASP agreed within 0.05 eV on a centre and 1 point on a share nine times in ten, but another choice of orbitals often changes a share by 10 to 60% of itself, and typically moves a centre by 0.1 eV, or by 0.3 for an early metal's d and 0.7 for a metal's p."}, "notes": ["Our DFT code projects the states on free atoms' orbitals, made orthogonal by Löwdin's method, and our own script averages over energy, so counts and shares are approximate.", "A shell's centre is the mean energy of the middle 80% of its filled states, over all its element's atoms, and its marks are the means around their 10% and 90% points. Its count includes its share of the bonds, so a formally empty shell has one too.", "Energies are from the Fermi level, and states are counted down to −12 eV, or −17 for La 5d and Al 3p. A shell may have gaps between its marks, so its centre is a mean and needn't be a level. Weight in a distant band can pull a mark far out, and the centre too.", "Densities of states are of both spins, and are converged to about 5%, except beside narrow peaks and in dips. Those at the Fermi level are averaged over about 0.1 eV, so beside a steep edge they take in its tail.", "The rest of the states lies in shells that aren't named, such as most elements' outer s, or in no orbital, as between the atoms. Most metals' empty p shells aren't projected on, so their neighbours' counts and shares take in part of that weight.", "The d shell of La is wide enough to take in part of the neighbours' states, so its weight in the filled states and at the Fermi level can be too high.", "The f shell of La is empty in the free atom, so its count is mixed in from other states, and its weight in the filled states and at the Fermi level depends much on the projection."], "values": {"filled_shells": {"La 5d": {"electrons_per_atom": 2.7, "centre_eV": -3.02, "lower_mark_eV": -6.8, "upper_mark_eV": -0.5}, "La 4f": {"electrons_per_atom": 0.2, "centre_eV": -1.53, "lower_mark_eV": -4.5, "upper_mark_eV": -0.1}, "Ni 3d": {"electrons_per_atom": 8.9, "centre_eV": -2.71, "lower_mark_eV": -4.0, "upper_mark_eV": -1.6}, "Al 3p": {"electrons_per_atom": 2.1, "centre_eV": -4.37, "lower_mark_eV": -8.7, "upper_mark_eV": -1.2}}, "states_at_the_fermi_level_per_eV_per_atom": 0.49, "mean_states_per_eV_per_atom_in_ranges_from_the_fermi_level": {"−1.5 to 0 eV": 0.3, "−0.3 to 0 eV": 0.42, "0 to 0.3 eV": 0.5, "0 to 1.5 eV": 0.49}, "shares_at_the_fermi_level_percent": {"Al 3p": 40, "Ni 3d": 17, "La 5d": 12, "La 4f": 3, "the rest": 28}, "states_at_the_fermi_level_per_eV_per_atom_of_its_element": {"La 5d": 0.76, "La 4f": 0.22, "Ni 3d": 0.54, "Al 3p": 0.25}}, "structure": {"cell": {"a": 8.959, "b": 10.222, "c": 9.094}, "sites": [["La", "4c", 0, 0.1197, 0.25], ["Ni", "8d", 0.25, 0.25, 0], ["Al", "8e", 0.226, 0, 0], ["Al", "8f", 0, 0.1648, 0.6004], ["Al", "8f", 0, 0.3823, 0.0585], ["Al", "8g", 0.1458, 0.6216, 0.25], ["Al", "8g", 0.2357, 0.3641, 0.25]], "relaxed_in": "r²SCAN", "starting_structure": "a guess, made by putting other elements into a known structure and scaling its cell"}, "ground_state": {"method": "r²SCAN", "program": "our DFT code", "energy_above_hull_meV_per_atom": 48, "magnetic_order": "none"}, "notes_on_the_results": {"notes": ["Within 1.5 eV of the Fermi level the density of states, per eV and atom and averaged over about 0.1 eV, is highest (0.51) at +0.10 eV. Within 1.5 eV of the Fermi level it is lowest (0.21) at −0.75 eV."]}, "run_times": {"this_property": ["Our DFT code, r²SCAN single point with density of states (26 atoms, 144 k-points, 800-point k-mesh for the density of states): 59 s on 16 vCPUs (AMD EPYC)."]}}